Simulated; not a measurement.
{"material": "Imm2 SrSi₆N₈(100) on P4₂/mnm TiO₂(100)", "family": "junctions of semiconductors and insulators", "design": {"substrate": "TiO2", "film": "SrSi6N8", "fit": 1}, "method": "One abrupt interface between two stoichiometric slabs in vacuum, at 0 K, with the film strained to the substrate. Indices are on the axes of each space group's standard setting. Each crystal was relaxed beforehand in r²SCAN+rVV10 in VASP. The learned potential PET-MAD ranked its faces and endings, and with D3 chose the arrangement, and but for magnetic metals and some other magnets set the film's thinning and inner displacements and each slab's far face, which DFT holds as they are. r²SCAN+rVV10 in our DFT code (PAW, 480 eV, dipole correction) relaxed up to 6 Å on each side of the interface, and the same atoms of each slab alone, for up to three pairs of endings. The values are those of the pair with the highest work of separation less the cost of its two cuts, which is the potential's less what the bare slabs gain in DFT. Band edges are those of the unstrained bulk crystals in HSE06, plus any spin–orbit shift from r²SCAN in VASP, lined up by the atoms' potentials in each slab's middle, and followed to the interface along any field there.", "check_against_measurements": {"summary": "The valence offsets were compared with published measurements on 103 pairs, whatever face was measured, and the conduction offsets on 40, many of them derived from measured gaps. They were 0.91 and 0.93 eV off (root mean square). Half of the valence offsets were within 0.38 eV, but 19 missed by over 1 eV, and the worst by 3.9 eV. Sorted afterwards, those with a face that is said to be made neutral by a partly filled plane, or with a warning of a field, did no better than predicting no change, and those with a gap of over 6 eV were about 1.2 eV off. The work and the dipole are unchecked. About a fifth of the library was added after this comparison: most of its magnets, ordered alloys and semimetals, every crystal of over 24 atoms, and those with Pr, Nd or a noble gas.", "properties": {"valence offset": {"bar": "missed, with a mean error in a change of 0.92 eV, against a bar of 0.35 and 1.76 for predicting no change", "least_change_taken_as_resolved": "0.95 eV"}, "conduction offset": {"bar": "missed, with a mean error in a change of 0.70 eV, against a bar of 0.35 and 1.42 for predicting no change", "least_change_taken_as_resolved": "0.95 eV"}}}, "known_limit": "Our DFT code often warns that a k-mesh, which is shifted off Γ, lacks the crystal's symmetry. For 107 bulk crystals with that warning, the HSE06 gaps were within 0.1 eV of VASP's. Its effect on the slabs is untested.", "warnings": ["Nothing tests how far the two crystals would react in time, or whether this interface could be grown. Other faces, endings or oxygen contents can give very different values."], "caution": "Some of these results are doubtful; see the notes after them.", "substrate": {"formula": "TiO2", "space_group": "P4_2/mnm", "lattice_lengths_A": [4.587, 4.587, 2.957], "face": "(100)", "cells_in_the_ending": 1, "outer_planes_before_relaxing": "O, Ti at 0.9 Å, O at 1.8 Å, O at 2.3 Å", "on_the_relaxed_bare_face": "each element's outermost atom lies at a depth of 0.0 Å for O and 1.0 Å for Ti", "hse06_gap_eV": 3.37, "r2scan_rvv10_gap_without_spin_orbit_coupling_eV": 2.21, "spin_orbit_coupling_included": false, "bare_ionisation_energy_eV": 8.38, "bare_electron_affinity_eV": 5.0}, "film": {"formula": "SrSi6N8", "space_group": "Imm2", "lattice_lengths_A": [7.863, 9.268, 4.807], "face": "(100)", "cells_in_the_ending": 1, "outer_planes_before_relaxing": "N, Si₂N₂ at 0.8 Å, SrSi₂N₂ at 2.3 Å (the cut goes through a plane of Si₂N₃, and leaves it partly filled, with N)", "on_the_relaxed_bare_face": "each element's outermost atom lies at a depth of 0.0 Å for N, 0.9 Å for Si and 2.4 Å for Sr", "note": "The lattice lengths are the unstrained crystal's, and the bare levels the strained film's.", "hse06_gap_eV": 4.44, "r2scan_rvv10_gap_without_spin_orbit_coupling_eV": 3.67, "spin_orbit_coupling_included": true, "bare_ionisation_energy_eV": 7.03, "bare_electron_affinity_eV": 2.59}, "fit": "1 cell of SrSi₆N₈(100) on 3 of TiO₂(100), with [001] along [010], in 40.7 Å² and 147 atoms; the film is strained by −4.3% and −4.6% in the plane and +3.0% along its normal", "values": {"valence_offset_eV": 1.24, "conduction_offset_eV": 2.3, "work_of_separation_J_per_m2": 2.98, "shortest_distance_across_A": 1.62, "interface_dipole_eV": -0.11, "alignment": "staggered (type II), with the lower conduction edge in TiO₂ and the higher valence edge in SrSi₆N₈"}, "standard_errors": {}, "definitions": {"valence_offset_eV": "The film's valence edge less the substrate's.", "conduction_offset_eV": "The film's conduction edge less the substrate's.", "work_of_separation_J_per_m2": "The energy to part the interface into two relaxed slabs, with the film still strained.", "shortest_distance_across_A": "The shortest distance between an atom of the substrate and one of the film.", "interface_dipole_eV": "How far joining raises the film's levels against the substrate's, from where a common vacuum level puts them."}, "search": ["the learned potential PET-MAD, with D3's dispersion, relaxed 32 placings, and has a work of separation of 3.13 J/m² for this one", "TiO₂ ends, before relaxing and in one cell of its face, in O, Ti at 0.9 Å, O at 1.8 Å, O at 2.3 Å", "SrSi₆N₈ ends, before relaxing and in one cell of its face, in N, Si₂N₂ at 0.8 Å, SrSi₂N₂ at 2.3 Å (the cut goes through a plane of Si₂N₃, and leaves it partly filled, with N)"], "other_endings": [], "bonding": "shortest distance across 1.62 Å (Si–O, the film's atom first); contacts within 1.17 times their covalent radii and 0.7 Å of both atoms' shortest: Si–O 4.9 per nm² at 1.62 Å, N–Ti 12.3 per nm² at 2.07–2.35 Å, Sr–O 4.9 per nm² at 2.80–2.86 Å", "structure": {"cell_A": [[0.0, 4.587, 0.0], [-8.872, 0.0, 0.0], [0.0, 0.0, 51.84]], "symbols": "O Ti O O Ti O O Ti O O Ti O O Ti O O Ti O O Ti O O Ti O O Ti O O Ti O O Ti O O Ti O O Ti O O Ti O O Ti O O Ti O O Ti O O Ti O O Ti O O Ti O O Ti O O Ti O O Ti O O Ti O N Si Si N N Sr Si Si N N N N Si Si N N Si Si N N Sr Si Si N N N N Si Si N N Si Si N N Sr Si Si N N N N Si Si N N Si Si N N Sr Si Si N N N N Si Si N N Si Si N N Sr Si Si N N N N Si Si N", "substrate_atoms": 72, "positions_from_the_learned_potential_A": [[-5.92, 1.71, 6.58], [-4.44, 2.21, 7.55], [-5.91, 3.41, 8.33], [-4.44, 1.0, 8.92], [-5.92, 4.55, 9.79], [-4.44, 3.74, 10.69], [-5.91, 1.45, 11.2], [-4.44, 2.29, 12.11], [-5.91, 3.19, 13.01], [-4.44, 0.9, 13.5], [-5.91, 0.0, 14.4], [-4.44, 3.69, 15.3], [-5.91, 1.4, 15.8], [-4.44, 2.29, 16.7], [-5.91, 3.19, 17.59], [-4.44, 0.9, 18.09], [-5.91, 0.0, 18.99], [-4.44, 3.68, 19.87], [-5.94, 1.38, 20.41], [-4.44, 2.3, 21.32], [-5.9, 3.23, 22.14], [-4.44, 0.81, 22.66], [-5.86, 4.56, 23.71], [-4.43, 0.18, 24.96], [-2.96, 1.71, 6.58], [-1.48, 2.21, 7.55], [-2.95, 3.41, 8.33], [-1.48, 1.0, 8.92], [-2.97, 4.55, 9.79], [-1.48, 3.74, 10.69], [-2.96, 1.45, 11.2], [-1.48, 2.29, 12.11], [-2.96, 3.19, 13.01], [-1.48, 0.9, 13.5], [-2.96, 0.0, 14.4], [-1.48, 3.69, 15.3], [-2.96, 1.4, 15.8], [-1.48, 2.29, 16.7], [-2.96, 3.19, 17.59], [-1.48, 0.9, 18.09], [-2.96, 0.0, 18.99], [-1.47, 3.67, 19.88], [-2.94, 1.38, 20.41], [-1.5, 2.32, 21.24], [-2.97, 3.23, 22.14], [-1.49, 0.83, 22.75], [-3.01, 4.56, 23.72], [-2.81, 2.79, 24.5], [-0.0, 1.71, 6.58], [-7.4, 2.21, 7.55], [-8.87, 3.41, 8.33], [-7.39, 1.0, 8.92], [-0.01, 4.55, 9.79], [-7.39, 3.74, 10.69], [-8.87, 1.45, 11.2], [-7.39, 2.29, 12.11], [0.0, 3.19, 13.01], [-7.39, 0.9, 13.5], [0.0, 0.0, 14.4], [-7.39, 3.69, 15.3], [0.0, 1.4, 15.8], [-7.39, 2.29, 16.7], [0.0, 3.19, 17.59], [-7.39, 0.9, 18.09], [0.0, 0.0, 18.99], [-7.4, 3.67, 19.88], [-0.0, 1.37, 20.44], [-7.38, 2.32, 21.24], [-0.0, 3.25, 22.14], [-7.38, 0.83, 22.75], [-0.0, 0.01, 23.55], [-6.06, 2.79, 24.5], [-8.87, 2.53, 45.26], [-1.29, 2.01, 44.4], [-7.57, 2.02, 44.41], [-2.18, 0.63, 44.34], [-6.69, 0.63, 44.34], [-4.43, 2.15, 42.85], [-7.62, 4.53, 43.06], [-1.26, 4.53, 43.06], [-7.2, 2.87, 42.95], [-1.67, 2.87, 42.95], [-7.18, 0.54, 41.48], [-1.69, 0.54, 41.48], [-7.45, 2.22, 41.32], [-1.42, 2.22, 41.32], [-4.44, 0.25, 41.29], [-0.0, 2.61, 40.57], [-5.89, 4.5, 40.54], [-2.99, 4.5, 40.55], [-6.14, 2.82, 40.4], [-2.74, 2.82, 40.4], [-0.01, 0.02, 38.91], [-3.29, 2.16, 38.92], [-5.58, 2.17, 38.92], [-2.76, 0.53, 38.92], [-6.1, 0.53, 38.92], [-2.72, 2.82, 37.44], [-6.15, 2.83, 37.44], [-3.01, 4.5, 37.29], [-5.86, 4.5, 37.29], [-8.87, 2.59, 37.24], [-4.43, 0.3, 36.54], [-1.43, 2.21, 36.5], [-7.44, 2.21, 36.5], [-1.71, 0.53, 36.35], [-7.16, 0.53, 36.35], [-4.44, 2.32, 34.86], [-7.73, 4.45, 34.87], [-1.14, 4.47, 34.87], [-7.2, 2.82, 34.87], [-1.67, 2.82, 34.87], [-7.16, 0.53, 33.39], [-1.71, 0.53, 33.39], [-7.44, 2.21, 33.24], [-1.43, 2.21, 33.24], [-4.43, 0.3, 33.19], [-8.87, 2.59, 32.49], [-5.86, 4.5, 32.45], [-3.01, 4.5, 32.45], [-6.14, 2.83, 32.3], [-2.73, 2.82, 32.3], [-0.01, 0.02, 30.81], [-3.29, 2.16, 30.82], [-5.58, 2.17, 30.82], [-2.76, 0.53, 30.82], [-6.1, 0.53, 30.82], [-2.73, 2.83, 29.36], [-6.15, 2.84, 29.37], [-3.01, 4.5, 29.17], [-5.86, 4.51, 29.18], [-0.0, 2.56, 29.2], [-4.43, 0.31, 28.41], [-1.43, 2.2, 28.44], [-7.44, 2.2, 28.44], [-1.71, 0.53, 28.25], [-7.16, 0.53, 28.25], [-4.43, 2.47, 26.56], [-7.73, 4.45, 26.77], [-1.14, 4.44, 26.78], [-7.19, 2.82, 26.84], [-1.68, 2.81, 26.84], [-7.31, 0.52, 25.21], [-1.56, 0.51, 25.22], [-7.4, 2.23, 25.22], [-1.47, 2.23, 25.22], [-8.87, 2.82, 24.62]], "relaxed_positions_A": [[-5.92, 1.71, 6.58], [-4.44, 2.21, 7.55], [-5.91, 3.41, 8.33], [-4.44, 1.0, 8.92], [-5.92, 4.55, 9.79], [-4.44, 3.74, 10.69], [-5.91, 1.45, 11.2], [-4.44, 2.29, 12.11], [-5.91, 3.19, 13.01], [-4.44, 0.9, 13.5], [-5.91, 0.0, 14.4], [-4.44, 3.69, 15.3], [-5.91, 1.4, 15.8], [-4.44, 2.29, 16.7], [-5.91, 3.19, 17.59], [-4.44, 0.9, 18.09], [-5.91, 0.0, 18.99], [-4.44, 3.68, 19.86], [-5.93, 1.39, 20.4], [-4.44, 2.29, 21.34], [-5.9, 3.26, 22.12], [-4.44, 0.85, 22.66], [-5.86, 4.56, 23.73], [-4.44, 0.19, 24.97], [-2.96, 1.71, 6.58], [-1.48, 2.21, 7.55], [-2.95, 3.41, 8.33], [-1.48, 1.0, 8.92], [-2.97, 4.55, 9.79], [-1.48, 3.74, 10.69], [-2.96, 1.45, 11.2], [-1.48, 2.29, 12.11], [-2.96, 3.19, 13.01], [-1.48, 0.9, 13.5], [-2.96, 0.0, 14.4], [-1.48, 3.69, 15.3], [-2.96, 1.4, 15.8], [-1.48, 2.29, 16.7], [-2.96, 3.19, 17.59], [-1.48, 0.9, 18.09], [-2.96, 0.0, 18.99], [-1.47, 3.67, 19.86], [-2.94, 1.39, 20.4], [-1.5, 2.31, 21.25], [-2.97, 3.26, 22.12], [-1.49, 0.86, 22.75], [-3.01, 4.56, 23.73], [-2.81, 2.8, 24.5], [-0.0, 1.71, 6.58], [-7.4, 2.21, 7.55], [-8.87, 3.41, 8.33], [-7.39, 1.0, 8.92], [-0.01, 4.55, 9.79], [-7.39, 3.74, 10.69], [-8.87, 1.45, 11.2], [-7.39, 2.29, 12.11], [0.0, 3.19, 13.01], [-7.39, 0.9, 13.5], [0.0, 0.0, 14.4], [-7.39, 3.69, 15.3], [0.0, 1.4, 15.8], [-7.39, 2.29, 16.7], [0.0, 3.19, 17.59], [-7.39, 0.9, 18.09], [0.0, 0.0, 18.99], [-7.4, 3.67, 19.86], [-0.0, 1.38, 20.42], [-7.37, 2.31, 21.25], [-0.0, 3.28, 22.12], [-7.38, 0.86, 22.75], [0.0, 0.01, 23.54], [-6.06, 2.8, 24.5], [-8.87, 2.52, 45.27], [-1.29, 2.01, 44.41], [-7.57, 2.02, 44.41], [-2.18, 0.63, 44.34], [-6.69, 0.63, 44.34], [-4.43, 2.14, 42.86], [-7.62, 4.53, 43.07], [-1.25, 4.53, 43.07], [-7.2, 2.87, 42.96], [-1.67, 2.87, 42.96], [-7.18, 0.54, 41.48], [-1.69, 0.53, 41.48], [-7.45, 2.22, 41.32], [-1.42, 2.21, 41.32], [-4.43, 0.25, 41.29], [0.0, 2.61, 40.58], [-5.88, 4.5, 40.55], [-2.98, 4.49, 40.55], [-6.14, 2.82, 40.4], [-2.74, 2.81, 40.41], [-0.01, 0.02, 38.92], [-3.29, 2.15, 38.92], [-5.58, 2.17, 38.92], [-2.76, 0.52, 38.92], [-6.1, 0.53, 38.92], [-2.72, 2.82, 37.45], [-6.15, 2.83, 37.45], [-3.01, 4.5, 37.29], [-5.86, 4.5, 37.29], [-8.87, 2.59, 37.25], [-4.43, 0.29, 36.55], [-1.43, 2.21, 36.51], [-7.44, 2.2, 36.51], [-1.71, 0.53, 36.36], [-7.16, 0.53, 36.35], [-4.44, 2.32, 34.87], [-7.73, 4.45, 34.88], [-1.14, 4.46, 34.88], [-7.2, 2.82, 34.88], [-1.67, 2.82, 34.87], [-7.16, 0.53, 33.4], [-1.71, 0.53, 33.4], [-7.44, 2.2, 33.24], [-1.43, 2.21, 33.24], [-4.43, 0.29, 33.2], [-8.87, 2.59, 32.5], [-5.86, 4.5, 32.46], [-3.01, 4.5, 32.46], [-6.14, 2.82, 32.31], [-2.73, 2.82, 32.3], [-0.01, 0.02, 30.82], [-3.29, 2.15, 30.83], [-5.58, 2.17, 30.83], [-2.76, 0.52, 30.83], [-6.1, 0.53, 30.83], [-2.72, 2.82, 29.36], [-6.15, 2.83, 29.36], [-3.01, 4.5, 29.18], [-5.86, 4.5, 29.18], [-0.0, 2.55, 29.2], [-4.43, 0.29, 28.4], [-1.43, 2.2, 28.45], [-7.44, 2.2, 28.45], [-1.72, 0.52, 28.24], [-7.15, 0.53, 28.24], [-4.44, 2.45, 26.63], [-7.73, 4.45, 26.78], [-1.14, 4.45, 26.78], [-7.19, 2.81, 26.84], [-1.68, 2.81, 26.84], [-7.3, 0.52, 25.21], [-1.57, 0.52, 25.21], [-7.4, 2.23, 25.21], [-1.47, 2.23, 25.21], [-8.87, 2.83, 24.61]], "largest_force_eV_per_A": 0.03}, "notes_on_the_results": {"warnings": ["In the slab of SrSi₆N₈, the elements' potentials have shifted from the bulk's by amounts that differ by 0.43 eV, and their mean places its edges.", "SrSi₆N₈'s bare levels, and so the dipole, are those of its partly filled plane, and may be far from a real surface's. So may the line-up, where the crystals hardly bond.", "The joined cell has rearranged, moving an atom of O in TiO₂ by 1.6 Å, and another search could end elsewhere.", "The crystals have begun to react or mix, and the values include that. These atoms have lost at least half of their shortest bonds to their own crystal, and are bonded to the other: 2 O of TiO₂ (from Ti to Si)."]}, "run_times": ["structure search with the learned potential PET-MAD and D3 (147 atoms): 485 s on 16 vCPUs (AMD EPYC).", "r²SCAN+rVV10 potentials and edges of a bulk crystal in our DFT code, 2 runs (6 to 15 atoms): 4 to 15 s each on 16 vCPUs (AMD EPYC, Intel Xeon).", "HSE06 band edges of a bulk crystal in our DFT code, 2 runs (6 to 15 atoms): 6 to 12 s each on 16 vCPUs (AMD EPYC).", "r²SCAN+rVV10 relaxation of a slab in our DFT code, 3 runs (72 to 147 atoms): 47 to 363 s each on 16 vCPUs (AMD EPYC).", "r²SCAN+rVV10 single point of a slab in our DFT code, 3 runs (72 to 147 atoms): 58 to 229 s each on 16 vCPUs (AMD EPYC)."]}